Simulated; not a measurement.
{"material": "Pm-3m LiTl(111) on P-3m1 GeSb₄Te₇(0001)", "family": "metals on semiconductors and insulators", "design": {"substrate": "GeSb4Te7", "film": "LiTl", "fit": 1}, "method": "Our DFT code. r²SCAN+rVV10 with PAW at 480 eV and a dipole correction, on two stoichiometric slabs that meet at one interface, in vacuum. A metal's slab is about 12 Å thick, and another's about 18 to 22 Å, or less in the densest crystals. The learned potential PET-MAD, with D3, thins the strained film, relaxes each slab's far face, and searches the placings of a few stored endings. It moves a magnetic metal, and some other magnets, only as a whole, and those thin as a usual metal does. For up to three pairs of endings, DFT then relaxes up to 6 Å on each side of the interface, with the rest of the film rigid, and the same atoms of each slab alone. The values are those of the pair with the highest work of separation less the cost of its two cuts, which is the potential's less what the bare slabs gain in DFT. Band edges are the unstrained bulk crystals' in HSE06, plus spin–orbit shifts from r²SCAN in VASP where an element is as heavy as Cu (in a magnet, only with Se, Br, Te or I). They are lined up by the atoms' potentials in each slab's middle, and followed to the interface along any field there. Where a metal's carriers enter r²SCAN's own bands, they are read just behind the relaxed atoms. The crystals were relaxed once beforehand in VASP's r²SCAN+rVV10, and PET-MAD ranked their faces.", "check_against_measurements": {"summary": "The barriers were compared with published measurements on 249 pairs, whatever face was measured and with a pair's two barriers related by its measured gap, and were 0.45 eV off for electrons and 0.53 for holes (root mean square), with the largest misses on wide gaps. Their differences between two substrates under one metal beat predicting none, though for electrons only narrowly without the gaps of over 5 eV, but those between two metals on one substrate didn't: they were 0.44 eV off against 0.38, though 70% of those measured at 0.2 eV or more had the right sign. The works were compared with those of 62 pairs, mostly from liquid drops on ceramics or glass and then raised by 28% (the median by which the solid metals' calculated surface energies exceed their liquids' measured surface tensions), and were 0.76 J/m² too high on average, most of all on nitrides, SiC and diamond, and their differences were worse than predicting none (1.04 against 0.54 J/m²). The dipole is unchecked. Where two metals' barriers were calculated to differ by 0.65 eV or more, the measured difference was typically a third of that, so a ranking of metals is the calculation's, and may not hold in real contacts. The 25 electron barriers that were calculated at 0.6 eV or less, with 1.5 eV or more for holes, were 0.5 eV too low on average. About a fifth of the library was added after this comparison: most of its magnets, ordered alloys and semimetals, every crystal of over 24 atoms, and those with Pr, Nd or a noble gas. Eleven electron barriers with those metals, seven of them Cr's, were then 0.77 eV off, or 0.43 without Cr on BN, which was 2.2 eV too low. Three more were stopped unfinished.", "properties": {"electron barrier": {"bar": "missed, with an error in a change of substrate of 0.63 eV, against a bar of 0.40 and 1.31 for predicting no change", "least_change_taken_as_resolved": "0.65 eV"}, "hole barrier": {"bar": "missed, with an error in a change of substrate of 0.80 eV, against a bar of 0.40 and 1.71 for predicting no change", "least_change_taken_as_resolved": "0.8 eV"}}, "failed": {"a barrier's change between two metals on one substrate": "an error of 0.44 eV, against a bar of 0.40 and 0.38 for predicting no change", "work of separation": "an error in a change of 1.04 J/m², against a bar of 0.45 and 0.54 for predicting no change"}}, "known_limit": "Against measurements of liquid metals on crystals with a gap, this method's works of separation did worse than predicting no change. They are those of ideal, clean faces, and can be many times the measured ones, above all on diamond, SiC and nitrides.", "no_result": "The band edges of bulk GeSb₄Te₇ couldn't be calculated, so no DFT was run on the interface. The electrons did not reach self-consistency.", "run_times": ["structure search with the learned potential PET-MAD and D3 (84 atoms): 117 s on 16 vCPUs (AMD EPYC).", "r²SCAN+rVV10 potentials and edges of a bulk crystal in our DFT code (12 atoms): 17 s on 16 vCPUs (AMD EPYC).", "HSE06 band edges of a bulk crystal in our DFT code (12 atoms): 36 s on 16 vCPUs (AMD EPYC).", "a step, with no result: 393 s on 16 vCPUs (AMD EPYC)."]}